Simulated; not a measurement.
{"title": "Ordered monolayers of R–COOH (R = 11-aminoundecyl) on bare Pt(111)", "method": "Plane-wave PAW DFT in VASP 6.6.1, at 0 K with no vibrations. rev-vdW-DF2 relaxed the structures, and r²SCAN+rVV10, optB88-vdW and BEEF-vdW are single points on those. The three vdW-DFs use VASP's recommended PAW datasets at 500 eV, and r²SCAN+rVV10 harder ones at 600 eV. The single points have real-space projectors, a dipole correction and on a metal a finer mesh of k-points than the relaxations. Smearing is Gaussian, of 0.15 eV on a metal and otherwise 0.03, and energies are extrapolated to none. At each density, rigid molecules with extended chains were packed from random starts, the learned potential PET-MAD-S with D3 relaxed and varied the best of those, and DFT relaxed the lowest few. The free molecule is the lowest of up to four conformers, with its chain extended.", "known_errors": "This kind of calculation missed our marks against measured monolayers, each of which was compared at its measured density, or else at the one with the lowest energy per molecule. For 33 layers the change of work function was off by 0.5 to 0.6 eV (69 to 87%, by the functional), mostly too negative, which is about as poor as guessing one value. Only 8 of those were measured from a clean face, and there rev-vdW-DF2 was off by 0.4 eV (56%). The tilts of 22 were off by 23° (109%), mostly too large. The thicknesses of 13 were off by 18%, and the densities of 18 by 19%, both mostly too small. The energies are unchecked. A second, harder search of 55 random layers found a packing over 0.1 eV lower for 3 of them, by up to 0.3 eV (16%). It moved their changes of work function, which depend strongly on the packing, by about 0.14 eV (12%) on average, and by up to 1.6 eV. Finer k-points moved 16 layers' energies by at most 0.02 eV (0.3% on average). The layer is a perfect crystal with at most three molecules in its cell, on a flat face. So small a cell can space the heads unevenly, which overstates a layer's crowding. A real layer has disordered chains, domains and pinholes, and may rebuild the face, as thiolates do on Cu, Ag and Au by binding adatoms. The search started from the stated form of the head, with acidic protons free to move, so another form may be lower. No barrier to forming the layer, or to its falling apart, was calculated. The energies leave out the entropy that a gas loses on binding, and any solvent, so they don't by themselves say which density forms. ", "face": {"name": "bare Pt(111)", "made": "The slab was cut from the bulk crystal, with 4 atomic layers. The lowest 2 are held at the bulk's places. It keeps the lattice constants of r²SCAN+rVV10, and was relaxed again in each layer's own cell."}, "molecule": {"formula": "C₁₂H₂₅NO₂", "smiles": "OC(=O)CCCCCCCCCCCN", "R": "11-aminoundecyl"}, "equation": "R–COOH → RCOO* + ½ H₂", "notation": "* marks what is on the face, and a negative energy is downhill from the clean face and the gas. A tilt is from the face's normal, and the thickness runs from the clean face's highest atom to each molecule's highest, both other than H, and is averaged over the cell's molecules. The change of work function is that of the vacuum level over the face, against that under the slab.", "layers": [{"molecules_per_nm²": 5.0, "area_per_molecule_Å²": 20.0, "molecules_in_the_cell": 1, "k_points": "10×10", "energy_of_the_equation_per_molecule_eV": {"rev-vdW-DF2": -1.18, "r²SCAN+rVV10": -1.36, "optB88-vdW": -1.65, "BEEF-vdW": -0.58}, "energy_per_area_in_rev-vdW-DF2_eV_per_nm²": -5.9, "change_of_work_function_eV": {"rev-vdW-DF2": -2.31, "r²SCAN+rVV10": -2.31, "optB88-vdW": -2.25, "BEEF-vdW": -2.1}, "work_function_of_the_clean_slab_eV": {"rev-vdW-DF2": 5.98, "r²SCAN+rVV10": 5.84, "optB88-vdW": 5.99, "BEEF-vdW": 5.92}, "tilt_of_each_tail_degrees": [32], "thickness_Å": 15.7, "gauche_bonds_within_the_cell's_tails": 0, "each_molecule's_bonds_to_the_face_Å": ["O–Pt 2.11, O–Pt 2.12"], "packings_relaxed_with_the_potential": 61, "DFT's_other_packings_above_it_eV_per_molecule": [0.02, 0.07]}, {"molecules_per_nm²": 4.28, "area_per_molecule_Å²": 23.4, "molecules_in_the_cell": 2, "k_points": "7×7", "energy_of_the_equation_per_molecule_eV": {"rev-vdW-DF2": -1.19, "r²SCAN+rVV10": -1.37, "optB88-vdW": -1.63, "BEEF-vdW": -0.51}, "energy_per_area_in_rev-vdW-DF2_eV_per_nm²": -5.1, "change_of_work_function_eV": {"rev-vdW-DF2": -2.72, "r²SCAN+rVV10": -2.72, "optB88-vdW": -2.67, "BEEF-vdW": -2.53}, "work_function_of_the_clean_slab_eV": {"rev-vdW-DF2": 5.98, "r²SCAN+rVV10": 5.83, "optB88-vdW": 5.99, "BEEF-vdW": 5.92}, "tilt_of_each_tail_degrees": [42, 44], "thickness_Å": 13.7, "gauche_bonds_within_the_cell's_tails": 0, "each_molecule's_bonds_to_the_face_Å": ["O–Pt 2.10, O–Pt 2.17", "O–Pt 2.09, O–Pt 2.11"], "packings_relaxed_with_the_potential": 80, "DFT's_other_packings_above_it_eV_per_molecule": [0.01, 0.02]}, {"molecules_per_nm²": 3.75, "area_per_molecule_Å²": 26.7, "molecules_in_the_cell": 1, "k_points": "8×9", "energy_of_the_equation_per_molecule_eV": {"rev-vdW-DF2": -1.2, "r²SCAN+rVV10": -1.33, "optB88-vdW": -1.65, "BEEF-vdW": -0.77}, "energy_per_area_in_rev-vdW-DF2_eV_per_nm²": -4.5, "change_of_work_function_eV": {"rev-vdW-DF2": -2.85, "r²SCAN+rVV10": -2.86, "optB88-vdW": -2.81, "BEEF-vdW": -2.65}, "work_function_of_the_clean_slab_eV": {"rev-vdW-DF2": 5.99, "r²SCAN+rVV10": 5.84, "optB88-vdW": 6.0, "BEEF-vdW": 5.92}, "tilt_of_each_tail_degrees": [48], "thickness_Å": 12.8, "gauche_bonds_within_the_cell's_tails": 0, "each_molecule's_bonds_to_the_face_Å": ["O–Pt 2.11, O–Pt 2.13"], "packings_relaxed_with_the_potential": 78, "DFT's_other_packings_above_it_eV_per_molecule": [0.1, 0.1]}], "between_the_densities": {"molecules_per_nm²_with_the_lowest_energy_per_molecule": {"rev-vdW-DF2": 3.75, "r²SCAN+rVV10": 4.28, "optB88-vdW": 5.0, "BEEF-vdW": 3.75}, "one_density_is_within_0.05_eV_of_the_lowest_in_every_method": true, "energy_of_each_added_molecule_eV": {"from 3.75 to 4.28 per nm²": {"rev-vdW-DF2": -1.1, "r²SCAN+rVV10": -1.7, "optB88-vdW": -1.5, "BEEF-vdW": 1.3}, "from 4.28 to 5.00 per nm²": {"rev-vdW-DF2": -1.1, "r²SCAN+rVV10": -1.3, "optB88-vdW": -1.7, "BEEF-vdW": -1.0}}, "note": "An added molecule's energy is a small difference between two layers, which magnifies their errors several times."}, "structure_of_one_layer": {"molecules_per_nm²": 5.0, "cell_Å": [[-4.163, 2.404, 0.0], [0.0, -4.807, 0.0], [0.0, 0.0, 42.0]], "atoms_Å": ["Pt -1.39 -0.80 1.00 held", "Pt 0.00 -1.60 3.27 held", "Pt -2.79 0.00 5.52", "Pt -1.42 -0.79 7.77", "Pt -2.78 1.60 1.00 held", "Pt -1.39 0.80 3.27 held", "Pt -4.16 2.42 5.56", "Pt -2.81 -3.20 7.88", "Pt 0.00 -3.21 1.00 held", "Pt -2.78 -1.60 3.27 held", "Pt -1.40 -2.43 5.57", "Pt -4.19 -0.79 7.89", "O -2.86 -3.44 9.98", "C -3.34 -4.48 10.54", "O -4.01 -5.43 10.00", "C -3.03 -4.65 12.01", "C -2.76 -3.35 12.76", "C -2.24 -3.59 14.18", "C -1.94 -2.31 14.94", "C -1.38 -2.55 16.34", "C -1.07 -1.27 17.11", "C -0.50 -1.51 18.50", "C -0.20 -0.22 19.26", "C 0.38 -0.44 20.66", "C 0.62 0.85 21.42", "C 1.21 0.64 22.82", "N 1.30 1.93 23.53", "H -2.13 -5.29 12.04", "H -3.84 -5.23 12.48", "H -2.02 -2.76 12.18", "H -3.68 -2.74 12.79", "H -2.98 -4.20 14.75", "H -1.32 -4.21 14.13", "H -1.22 -1.70 14.36", "H -2.86 -1.70 15.02", "H -2.09 -3.16 16.93", "H -0.45 -3.16 16.27", "H -1.99 -0.66 17.19", "H -0.36 -0.65 16.52", "H -1.20 -2.12 19.09", "H 0.43 -2.11 18.42", "H 0.50 0.40 18.67", "H -1.13 0.38 19.34", "H -0.30 -1.09 21.24", "H 1.33 -1.01 20.57", "H -0.33 1.41 21.52", "H 1.30 1.50 20.84", "H 0.55 -0.02 23.40", "H 2.19 0.12 22.73", "H 1.67 1.79 24.47", "H 1.95 2.56 23.05"]}, "run_times": ["rev-vdW-DF2 relaxation of a molecule in VASP, with the learned potential PET-MAD-S choosing the steps, 4 runs (40 atoms): 413 to 710 s each on 32 vCPUs (AMD EPYC).", "single points of a molecule in VASP, in rev-vdW-DF2, optB88-vdW, BEEF-vdW (40 atoms): 403 s on 32 vCPUs (AMD EPYC).", "single points of a molecule in VASP, in r²SCAN+rVV10 (40 atoms): 437 s on 32 vCPUs (AMD EPYC).", "rev-vdW-DF2 relaxation of a molecule in VASP, with the learned potential PET-MAD-S choosing the steps (2 atoms): 160 s on 8 vCPUs (AMD EPYC).", "single points of a molecule in VASP, in rev-vdW-DF2, optB88-vdW, BEEF-vdW (2 atoms): 206 s on 8 vCPUs (AMD EPYC).", "single points of a molecule in VASP, in r²SCAN+rVV10 (2 atoms): 183 s on 8 vCPUs (AMD EPYC).", "search over packings with the learned potential PET-MAD-S and D3, 2 runs (51 to 55 atoms): 164 to 296 s each on 16 vCPUs (AMD EPYC).", "rev-vdW-DF2 relaxation in VASP, with the learned potential PET-MAD-S choosing the steps, 9 runs (51 to 106 atoms): 965 to 7,566 s each on 32 vCPUs (AMD EPYC, Intel Xeon).", "rev-vdW-DF2 relaxation in VASP, with the learned potential PET-MAD-S choosing the steps, 8 runs (12 to 28 atoms): 488 to 1,977 s each on 16 vCPUs (AMD EPYC, Intel Xeon).", "single points in VASP, in rev-vdW-DF2, optB88-vdW, BEEF-vdW, 5 runs (51 to 106 atoms): 1,953 to 4,974 s each on 32 vCPUs (AMD EPYC).", "single points in VASP, in r²SCAN+rVV10, 6 runs (12 to 106 atoms): 1,917 to 12,139 s each on 32 vCPUs (AMD EPYC, Intel Xeon).", "single points in VASP, in rev-vdW-DF2, with spin, 3 runs (51 to 106 atoms): 471 to 3,580 s each on 32 vCPUs (AMD EPYC, Intel Xeon).", "single points in VASP, in rev-vdW-DF2, optB88-vdW, BEEF-vdW, 5 runs (12 to 28 atoms): 1,531 to 3,482 s each on 16 vCPUs (AMD EPYC).", "search over packings with the learned potential PET-MAD-S and D3 (106 atoms): 546 s on 32 vCPUs (AMD EPYC)."]}